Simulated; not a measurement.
{"formula": "AgTeAt", "space_group": "C2/m", "property": "a calculation that gave no result", "of": {"calculation": "an absorption spectrum with spin–orbit coupling", "settings": {"gap": "HSE06", "wavelength": 589, "thickness": 500}}, "method": {"name": "an absorption spectrum with spin–orbit coupling, for the crystal as relaxed in r²SCAN+rVV10", "program": "dft"}, "notes": ["The remaining notes are on the crystal's structure and ground state.", "Nearly all the compounds of At from which the hull is built are copies of like elements' compounds, so a missing competing phase is likelier than usual.", "Spin–orbit coupling, left out unless a result names it, is strong in At. In our r²SCAN tests it raised four astatides' formation energies by 0.2 eV per At atom, lowered KAtF₄'s by as much, and narrowed the astatides' gaps by up to 0.9 eV.", "The ground state's two gaps alone don't show whether spin–orbit coupling has inverted the bands.", "r²SCAN+rVV10 puts Cu's and Ag's filled d levels too high, so such a compound's gap is typically 0.6 to 1.1 eV too narrow, and can close.", "With spin–orbit coupling a gap in r²SCAN+rVV10 is usually too narrow, unless the bands are inverted, so it needn't be nearer the real one than the gap without."], "structure": {"cell": {"a": 13.084, "b": 4.278, "c": 8.233, "beta": 120.88}, "sites": [["Ag", "4i", 0.1346, 0, 0.0744], ["Te", "4i", 0.1623, 0, 0.4219], ["At", "4i", 0.4095, 0, 0.1955]], "relaxed_in": "r²SCAN+rVV10", "starting_structure": "a guess, made by putting other elements into another crystal's structure, with its cell estimated from like compounds, by learned potentials and a fit to DFT's volumes"}, "ground_state": {"method": "r²SCAN+rVV10", "program": "dft", "energy_above_hull_meV_per_atom": 25, "magnetic_order": "none"}, "notes_on_the_results": {"notes": ["With spin–orbit coupling r²SCAN's bands have no gap, against 0.45 eV without it, and a metal's spectrum with the coupling hasn't been set up here."]}, "run_times": {"this_calculation": ["r²SCAN single point, 2 runs (6 atoms): 15 s (48 k-points) and 24 s (200 k-points) on 4 vCPUs (Intel Xeon).", "r²SCAN single point with band energies (6 atoms, 120 k-points, bands at 180 k-points): 25 s on 16 vCPUs (Intel Xeon).", "r²SCAN single point with band energies, 5 runs (6 atoms, 120 k-points): from 17 s (bands at 10 k-points) to 28 s (bands at 20 k-points) on 4 vCPUs (Intel Xeon), summing to 2.0 min.", "r²SCAN+SOC single point with band energies (6 atoms, 80 k-points, with a search for the band edges over many further k-points): 9.0 min on 16 vCPUs (Intel Xeon).", "Together these used 2.7 vCPU-hours."]}}